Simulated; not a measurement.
{"property": "nucleation of a metal on a surface: a small cluster, flat against heaped", "metal": "Ag", "atoms": 6, "substrate": "bare θ-TaN(0001), ending in Ta", "series": ["Ag clusters on bare θ-TaN(0001), ending in Ta, by the number of atoms", "Clusters of 6 atoms on bare θ-TaN(0001), ending in Ta, by the metal", "Clusters of 6 Ag atoms, by the substrate"], "slab": "The slab was cut from the bulk crystal, with 7 atomic layers, and Ta outermost on both sides. The lowest 3 are held at the bulk's places. Its cell has 84 atoms. θ-TaN has the structure of WC, and isn't the usual hexagonal phase, ε. Barrier films are mostly cubic or amorphous.", "method": "Plane-wave PAW DFT, with a dipole correction, a 3×3 k-mesh and 0.15 eV of Gaussian smearing, from which the energies are extrapolated to none. PBEsol (cutoff 510 eV) chose the structures. r²SCAN+rVV10 (510 eV) and RPBE (510 eV) relaxed those again wherever they give a value, with no wider search. All are on r²SCAN+rVV10's lattice. In the DFT code each final energy had a search for lower electronic states with collinear spins, which doesn't try every magnetic order. There is no spin–orbit, zero-point or thermal term, and no vibrations were calculated. The free atom is in each method's lowest state, which needn't be the real atom's.", "search": "The learned potentials PET-MAD-S v1.6.0 and PET-OMat-S v1.0.0 (with D3) and a third one relaxed 490 random, grown and altered starts, and any that split or came within 4.3 Å of its periodic image was dropped. PBEsol at 450 eV on a 2×2 k-mesh shifted off Γ began to relax 23 of their low structures, and went on with 6, of which 4 had the full settings. A potential also chose some of the relaxations' steps, but every structure here ends on DFT's own forces (at most 0.06 eV/Å, or 0.08 in the other relaxed methods).", "definitions": "A cluster is heaped if an atom sits on top of others, or stands over 1.2 Å above one and clearly further from the slab, so an upright one counts. Any other is called flat, and can be tilted, puckered or even three-dimensional. Either may be a saddle. One under which a bond of the slab has parted counts apart, as reacted. Reactions, alloying and defects weren't searched for. But for their difference, the energies are of the lower of flat and heaped, and a positive binding is a gain.", "known_errors": "This method missed our own marks against measurements. In r²SCAN+rVV10, dimers' binding on metals had a median error of 47% (0.09 eV; always guessing the measured median gives 34%), too strong in 6 of 14, with the right sign in 10 of 11 changes over 0.1 eV. Lone atoms' binding, nearly all on metals, had a median error of 26% (0.53 eV; always guessing the measured median gives 15%), too strong in 21 of 26, with the right sign in 48 of 62 changes over 0.1 eV. Whether the flat cluster of six is the lower gave the observed wetting in 50 of 59 pairs, and wrongly said 'wets' in 9 and 'does not wet' in 0, while guessing that metals alone are wetted gets 50. No nitride, silica or passivated face was among these. A search of twice the effort from another seed, on 25 random pairs of this sort, ended over 0.1 eV lower for 8 of 129 structures and as much higher for 1 (by at most 1.2 eV, or 11% of that one's binding against free atoms). It found 6 forms that the first hadn't, and missed 3. With a denser mesh (and a metal one layer thicker) or a wider sheet, the binding per atom of 12 clusters of four against free atoms moved by at most 0.09 eV (2%). Heaped less flat moved by at most 0.11 eV (10% of its mean size), but for one case whose new search missed the lowest heap, by 2.0 eV.", "doubts": ["Some of these results are doubtful; see the notes after them."], "energies_eV": {"heaped less flat, for the whole cluster (positive if flat is lower)": {"PBEsol": 1.02, "r²SCAN+rVV10": 1.09, "RPBE": 0.69}, "binding per atom, against lone adatoms": {"PBEsol": 0.09, "r²SCAN+rVV10": 0.06, "RPBE": -0.07}, "binding of the last atom, against a lone adatom": {"PBEsol": 0.11, "r²SCAN+rVV10": 0.1, "RPBE": -0.13}, "energy per atom over the bulk metal": {"PBEsol": -0.4, "r²SCAN+rVV10": -0.36, "RPBE": -0.5}, "binding per atom, against free atoms": {"PBEsol": 3.49, "r²SCAN+rVV10": 3.54, "RPBE": 2.52}, "binding against two clusters, of 4 and 2 atoms": {"PBEsol": 0.21, "r²SCAN+rVV10": 0.24, "RPBE": -0.16}, "binding against two clusters, of 3 and 3 atoms": {"PBEsol": 0.2, "r²SCAN+rVV10": 0.29, "RPBE": -0.18}}, "agreement_on_the_sign": {"heaped less flat, for the whole cluster (positive if flat is lower)": "all 3 methods agree", "binding per atom, against lone adatoms": "the methods disagree"}, "structures_in_PBEsol": {"surface_cell_ang": [[10.15, 0.0], [-5.07, 8.79]], "flat": {"shape": "planar", "raised_atoms": 0, "distances_between_neighbours_ang": [2.9, 2.9, 2.9, 2.9, 2.9, 2.9, 2.91, 2.91, 2.91], "each_atom's_nearest_in_the_slab_ang": ["Ta 2.77, Ta 2.85, Ta 2.85", "Ta 2.78, Ta 2.85, Ta 2.85", "Ta 2.78, Ta 2.85, Ta 2.85", "Ta 2.76, Ta 2.76, Ta 2.82", "Ta 2.76, Ta 2.76, Ta 2.82", "Ta 2.76, Ta 2.76, Ta 2.82"], "heights_over_the_clean_slab's_highest_atom_but_H_ang": [2.28, 2.28, 2.28, 2.18, 2.18, 2.18], "largest_move_of_a_slab_atom_but_H_ang": 0.07, "bader_charge_e": -2.16, "atoms'_Hirshfeld_moments_muB": [0.0, 0.0, 0.0, 0.0, 0.0, 0.0], "moment_of_the_cell_muB": 0.0, "work_function_eV": 3.78, "binding_within_the_cluster_lifted_off_and_frozen_eV": 9.09, "binding_of_that_frozen_cluster_to_the_slab_eV": 11.86, "distance_to_its_periodic_image_ang": 5.1, "atoms_from_its_middle_ang": ["Ag 0.84 1.45 0.05", "Ag 0.84 -1.45 0.05", "Ag -1.68 0.00 0.05", "Ag -1.67 -2.89 -0.05", "Ag 3.34 0.00 -0.05", "Ag -1.67 2.90 -0.05"], "nearest_slab_atoms_ang": ["Ta 2.55 1.50 -2.23", "Ta 0.02 2.96 -2.23", "Ta 2.55 -1.50 -2.23", "Ta -2.57 1.46 -2.23", "Ta 0.02 -2.96 -2.23", "Ta -2.57 -1.46 -2.23", "Ta 0.00 0.00 -2.16", "Ta -2.56 4.44 -2.23", "Ta 5.13 0.00 -2.23", "Ta -2.56 -4.44 -2.23"]}, "heaped": {"shape": "three-dimensional", "raised_atoms": 1, "distances_between_neighbours_ang": [2.69, 2.74, 2.75, 2.89, 2.89, 2.91, 2.91, 2.91, 2.96, 2.96], "each_atom's_nearest_in_the_slab_ang": ["Ta 2.82, Ta 2.83, Ta 2.83", "Ta 2.77, Ta 2.77, Ta 2.82", "Ta 2.77, Ta 2.77, Ta 2.82", "Ta 2.79, Ta 2.83, Ta 2.84", "Ta 4.35", "Ta 2.79, Ta 2.83, Ta 2.84"], "heights_over_the_clean_slab's_highest_atom_but_H_ang": [2.26, 2.2, 2.2, 2.26, 4.39, 2.26], "largest_move_of_a_slab_atom_but_H_ang": 0.04, "bader_charge_e": -1.83, "atoms'_Hirshfeld_moments_muB": [0.0, 0.0, 0.0, 0.0, 0.0, 0.0], "moment_of_the_cell_muB": 0.0, "work_function_eV": 3.99, "binding_within_the_cluster_lifted_off_and_frozen_eV": 8.54, "binding_of_that_frozen_cluster_to_the_slab_eV": 11.39, "distance_to_its_periodic_image_ang": 5.1, "atoms_from_its_middle_ang": ["Ag -1.15 0.00 -0.34", "Ag -1.10 -2.89 -0.40", "Ag -1.10 2.89 -0.39", "Ag 1.43 -1.46 -0.33", "Ag 0.49 0.00 1.80", "Ag 1.43 1.46 -0.33"], "nearest_slab_atoms_ang": ["Ta -2.00 -1.47 -2.60", "Ta -2.00 1.47 -2.60", "Ta 0.59 2.95 -2.59", "Ta 0.59 -2.95 -2.59", "Ta 0.59 0.00 -2.56", "Ta -1.98 -4.43 -2.59", "Ta -1.98 4.43 -2.59", "Ta 3.15 1.46 -2.59", "Ta 3.15 -1.46 -2.59"]}}, "lone_adatom": {"binding_against_the_free_atom_eV": {"PBEsol": 3.4, "r²SCAN+rVV10": 3.48, "RPBE": 2.59}, "in_PBEsol": {"each_atom's_nearest_in_the_slab_ang": ["Ta 2.76, Ta 2.76, Ta 2.77"], "heights_over_the_clean_slab's_highest_atom_but_H_ang": [2.16], "largest_move_of_a_slab_atom_but_H_ang": 0.04, "bader_charge_e": -0.36, "atoms'_Hirshfeld_moments_muB": [0.0], "moment_of_the_cell_muB": 0.0, "work_function_eV": 4.58}}, "free_atom's_unpaired_electrons": {"PBEsol": 1.0, "r²SCAN+rVV10": 1.0, "RPBE": 1.0}, "bulk_metal_cohesive_energy_eV": {"PBEsol": 3.09, "r²SCAN+rVV10": 3.17, "RPBE": 2.02}, "clean_slab_in_PBEsol": {"work_function_eV": 5.13}, "other_runs": "Those of the lone adatom, the clean slab and the other references are in this pair's record of two atoms, and each smaller cluster's in its own.", "notes_on_the_results": {"doubts": ["The program questioned the state or energy of the flat cluster in r²SCAN+rVV10 (unconfirmed_state), the heaped cluster in r²SCAN+rVV10 (unconfirmed_state) and the clean slab in r²SCAN+rVV10 (lower_energy_magnetic_state, unconfirmed_state).", "The clean slab is magnetic in r²SCAN+rVV10, which may be an artefact, and the energies there include whatever of that magnetism the metal quenches."]}, "run_times": ["relaxations with a learned potential, and not DFT, 5 runs (90 atoms): 1 to 18 s each on one shared H100.", "search for a cluster's structures on the learned potential PET-MAD-S v1.6.0 (90 atoms): 410 s on 8 vCPUs (AMD EPYC).", "search for a cluster's structures on the learned potential PET-OMat-S v1.0.0 (90 atoms): 304 s on 8 vCPUs (AMD EPYC).", "PBEsol points of a first look at a cluster, in the DFT code, 10 runs (90 atoms): 72 to 166 s each on 8 vCPUs (AMD EPYC, Intel Xeon).", "PBEsol points of a first look at a cluster (first steps chosen on PET-MAD-S v1.6.0, corrected to them), in the DFT code, 6 runs (90 atoms): 98 to 194 s each on 8 vCPUs (AMD EPYC, Intel Xeon).", "PBEsol points of a first look at a cluster (first steps chosen on PET-OMat-S v1.0.0, corrected to them), in the DFT code, 7 runs (90 atoms): 84 to 146 s each on 8 vCPUs (AMD EPYC, Intel Xeon).", "PBEsol points that relax a cluster, with the search for lower states (first steps chosen on PET-MAD-S v1.6.0, corrected to them), in the DFT code, 2 runs (90 atoms): 491 to 695 s each on 16 vCPUs (AMD EPYC, Intel Xeon).", "PBEsol points that relax a cluster, with the search for lower states (first steps chosen on PET-OMat-S v1.0.0, corrected to them), in the DFT code, 2 runs (90 atoms): 746 to 774 s each on 16 vCPUs (Intel Xeon).", "r²SCAN+rVV10 points that relax a cluster, with the search for lower states (first steps chosen on PET-MAD-S v1.6.0, corrected to them), in the DFT code (90 atoms): 3,925 s on 16 vCPUs (AMD EPYC).", "RPBE points that relax a cluster, with the search for lower states (first steps chosen on PET-MAD-S v1.6.0, corrected to them), in the DFT code (90 atoms): 633 s on 16 vCPUs (AMD EPYC).", "PBEsol single points of a cluster lifted off its slab, with the search for lower states, in the DFT code, 2 runs (6 atoms): 23 to 24 s each on 8 vCPUs (AMD EPYC, Intel Xeon).", "r²SCAN+rVV10 points that relax a cluster, with the search for lower states (first steps chosen on PET-OMat-S v1.0.0, corrected to them), in the DFT code (90 atoms): 4,998 s on 16 vCPUs (AMD EPYC).", "RPBE points that relax a cluster, with the search for lower states (first steps chosen on PET-OMat-S v1.0.0, corrected to them), in the DFT code (90 atoms): 647 s on 16 vCPUs (AMD EPYC)."]}